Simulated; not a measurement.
{"series": "Pairs of an interstitial F with a defect between the sites in crystalline InGaZnO4 with Ga and Zn ordered, at the charge 0", "what_changes": "the partner", "about": "These values are gathered from the members' own records, and the series may have further members that aren't given here. A pair of members is compared in the methods that have both. The methods disagree on it if two put it in opposite orders, each by more than any stated margin, and it's otherwise too close to tell if one is within that margin. Signs are counted likewise. A percentage is null where the mean size is within the margin. Agreement between methods doesn't show that they're right.", "quantities": [{"quantity": "the relaxation volume, in Å³", "methods_and_checks": ["Plane-wave PAW DFT, from supercells' stresses, with each method on its own lattice. Against measurements, and as a share of their mean size, HSE06 missed the volumes of 12 dopants in Si, Ge, GaAs and diamond by 20% on average, the pressure shifts of 16 levels in Si, Ge, GaAs and InP by 19%, and the traceless dipoles of 6 defects in Si and diamond by 26%, with every clear sign right. Most of those levels' shifts are largely the band's own. No other host was checked, and so no oxide or nitride."], "members": [{"member": "an interstitial F", "HSE06": 18.4, "DD-r²SCAN": 17.2, "r²SCAN": 17.7}, {"member": "an interstitial H", "HSE06": 12.9, "DD-r²SCAN": 12.0, "r²SCAN": 12.4}], "agreement": {"margin": 0.7, "all methods": {"on_each_member's_sign": {"agree": 2, "disagree": 0}, "on_each_pair's_order": {"agree": 1, "disagree": 0}}, "DD-r²SCAN against HSE06": {"on_each_member's_sign": {"agree": 2, "disagree": 0}, "on_each_pair's_order": {"agree": 1, "disagree": 0}, "mean_difference": -1.05, "mean_absolute_difference_as_percent_of_the_mean_size": 6.7, "mean_absolute_difference_in_changes_between_members_as_percent_of_their_mean_size": 5.5}, "r²SCAN against HSE06": {"on_each_member's_sign": {"agree": 2, "disagree": 0}, "on_each_pair's_order": {"agree": 1, "disagree": 0}, "mean_difference": -0.6, "mean_absolute_difference_as_percent_of_the_mean_size": 3.8, "mean_absolute_difference_in_changes_between_members_as_percent_of_their_mean_size": 3.6}}}]}